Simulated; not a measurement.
{"property": "nucleation of a metal on a surface: a small cluster, flat against heaped", "metal": "Ru", "atoms": 5, "substrate": "Ti(0001)", "series": ["Ru clusters on Ti(0001), by the number of atoms", "Clusters of 5 atoms on Ti(0001), by the metal", "Clusters of 5 Ru atoms, by the substrate"], "slab": "The slab was cut from the bulk crystal, and its lowest 32 atoms are held. Its cell has 64 atoms.", "method": "Plane-wave PAW DFT, with a dipole correction, a 3×3 k-mesh and 0.15 eV of Gaussian smearing, from which the energies are extrapolated to none. PBEsol (cutoff 420 eV) chose the structures. r²SCAN+rVV10 (450 eV) and RPBE (420 eV) relaxed those again wherever they give a value, with no wider search. Each of these has its own lattice constant, with r²SCAN+rVV10's c/a. In the DFT code each final energy had a search for lower electronic states with collinear spins, which doesn't try every magnetic order. There is no spin–orbit, zero-point or thermal term, and no vibrations were calculated. The free atom is in each method's lowest state, which needn't be the real atom's.", "search": "The learned potentials PET-MAD-S v1.6.0 and PET-OMat-S v1.0.0 (with D3) relaxed 232 random, grown and altered starts, and any that split or came within 4.3 Å of its periodic image was dropped. PBEsol at 420 eV on a 2×2 k-mesh shifted off Γ began to relax 11 of their low structures, and went on with 4, of which 2 had the full settings. A potential also chose some of the relaxations' steps, but every structure here ends on DFT's own forces (at most 0.06 eV/Å, or 0.08 in the other relaxed methods).", "definitions": "A cluster is heaped if an atom sits on top of others, or stands over 1.2 Å above one and clearly further from the slab, so an upright one counts. Any other is called flat, and can be tilted, puckered or even three-dimensional. Either may be a saddle. One under which a bond of the slab has parted counts apart, as reacted. Reactions, alloying and defects weren't searched for. But for their difference, the energies are of the lower of flat and heaped, and a positive binding is a gain.", "known_errors": "This method missed our own marks against measurements. In r²SCAN+rVV10, dimers' binding on metals had a median error of 47% (0.09 eV; always guessing the measured median gives 34%), too strong in 6 of 14, with the right sign in 10 of 11 changes over 0.1 eV. Lone atoms' binding, nearly all on metals, had a median error of 26% (0.53 eV; always guessing the measured median gives 15%), too strong in 21 of 26, with the right sign in 48 of 62 changes over 0.1 eV. Whether the flat cluster of six is the lower gave the observed wetting in 50 of 59 pairs, and wrongly said 'wets' in 9 and 'does not wet' in 0, while guessing that metals alone are wetted gets 50. No nitride, silica or passivated face was among these. A search of twice the effort from another seed, on 25 random pairs of this sort, ended over 0.1 eV lower for 8 of 129 structures and as much higher for 1 (by at most 1.2 eV, or 11% of that one's binding against free atoms). It found 6 forms that the first hadn't, and missed 3. With a denser mesh (and a metal one layer thicker) or a wider sheet, the binding per atom of 12 clusters of four against free atoms moved by at most 0.09 eV (2%). Heaped less flat moved by at most 0.11 eV (10% of its mean size), but for one case whose new search missed the lowest heap, by 2.0 eV.", "doubts": ["Some of these results are doubtful; see the notes after them."], "energies_eV": {"binding per atom, against lone adatoms": {"PBEsol": -0.07, "r²SCAN+rVV10": 0.19, "RPBE": -0.06}, "binding of the last atom, against a lone adatom": {"PBEsol": -0.08, "r²SCAN+rVV10": 0.23, "RPBE": -0.11}, "energy per atom over the bulk metal": {"PBEsol": -0.12, "r²SCAN+rVV10": 0.03, "RPBE": -0.33}, "binding per atom, against free atoms": {"PBEsol": 7.89, "r²SCAN+rVV10": 6.64, "RPBE": 6.3}, "binding against two clusters, of 3 and 2 atoms": {"PBEsol": 0.01, "r²SCAN+rVV10": 0.3, "RPBE": -0.01}}, "agreement_on_the_sign": {"binding per atom, against lone adatoms": "the methods disagree"}, "forms_not_found": {"heaped": "The potentials' search gave no heaped structure, so DFT tried none."}, "structures_in_PBEsol": {"surface_cell_ang": [[11.6, 0.0], [5.8, 10.05]], "flat": {"shape": "planar", "raised_atoms": 0, "distances_between_neighbours_ang": [2.73, 2.81, 2.85, 2.93], "each_atom's_nearest_in_the_slab_ang": ["Ti 2.29, Ti 2.34, Ti 2.62", "Ti 2.32, Ti 2.32, Ti 2.40", "Ti 2.28, Ti 2.38, Ti 2.41", "Ti 2.25, Ti 2.35, Ti 2.45", "Ti 2.31, Ti 2.35, Ti 2.38"], "heights_over_the_clean_slab's_highest_atom_but_H_ang": [1.66, 1.68, 1.53, 1.68, 1.58], "largest_move_of_a_slab_atom_but_H_ang": 0.51, "atoms'_Hirshfeld_moments_muB": [0.0, 0.0, 0.0, 0.0, 0.0], "moment_of_the_cell_muB": 11.1, "work_function_eV": 4.34, "binding_within_the_cluster_lifted_off_and_frozen_eV": 8.57, "binding_of_that_frozen_cluster_to_the_slab_eV": 30.89, "distance_to_its_periodic_image_ang": 5.3, "atoms_from_its_middle_ang": ["Ru -0.28 -1.63 0.04", "Ru 0.45 1.22 0.05", "Ru 2.01 -3.12 -0.10", "Ru -2.86 -0.53 0.05", "Ru 0.69 4.06 -0.04"], "nearest_slab_atoms_ang": ["Ti -3.89 0.08 -1.86", "Ti 3.48 -2.46 -1.71", "Ti 0.52 -2.53 -1.90", "Ti 1.97 5.07 -1.68", "Ti 0.51 2.55 -1.84", "Ti 1.85 -0.17 -1.17", "Ti -1.01 0.03 -1.45", "Ti -2.39 -2.39 -1.30", "Ti -0.91 5.06 -1.48", "Ti 2.01 -4.97 -1.61", "Ti 3.23 2.57 -1.40", "Ti -5.15 -2.45 -1.44", "Ti -2.30 2.47 -1.40"]}}, "lone_adatom": {"binding_against_the_free_atom_eV": {"PBEsol": 7.96, "r²SCAN+rVV10": 6.46, "RPBE": 6.37}, "in_PBEsol": {"each_atom's_nearest_in_the_slab_ang": ["Ti 2.32, Ti 2.32, Ti 2.32"], "heights_over_the_clean_slab's_highest_atom_but_H_ang": [1.54], "largest_move_of_a_slab_atom_but_H_ang": 0.17, "atoms'_Hirshfeld_moments_muB": [0.0], "moment_of_the_cell_muB": 13.4, "work_function_eV": 4.41}}, "free_atom's_unpaired_electrons": {"PBEsol": 4.0, "r²SCAN+rVV10": 4.0, "RPBE": 4.0}, "bulk_metal_cohesive_energy_eV": {"PBEsol": 7.77, "r²SCAN+rVV10": 6.67, "RPBE": 5.98}, "clean_slab_in_PBEsol": {"work_function_eV": 4.47}, "other_runs": "Those of the lone adatom, the clean slab and the other references are in this pair's record of two atoms, and each smaller cluster's in its own.", "notes_on_the_results": {"doubts": ["Under the lone adatom, the slab's own moment changed by -4 μB in PBEsol.", "With 5 Ru a learned potential gave a lower structure that came too near its periodic image, such as an endless chain, so a larger cell may hold a lower and longer shape.", "The program questioned the state or energy of the lone adatom in PBEsol (unconfirmed_state), the flat cluster of 4 in PBEsol (unconfirmed_state), the flat cluster in PBEsol (unconfirmed_state) and the clean slab in PBEsol (unconfirmed_state).", "The clean slab is magnetic in PBEsol, r²SCAN+rVV10 and RPBE, which may be an artefact, and the energies there include whatever of that magnetism the metal quenches."]}, "run_times": ["search for a cluster's structures on the learned potential PET-MAD-S v1.6.0 (69 atoms): 1,301 s on 8 vCPUs (AMD EPYC).", "search for a cluster's structures on the learned potential PET-OMat-S v1.0.0 (69 atoms): 540 s on 8 vCPUs (AMD EPYC).", "PBEsol points of a first look at a cluster (first steps chosen on PET-MAD-S v1.6.0, corrected to them), in the DFT code, 6 runs (69 atoms): 369 to 547 s each on 8 vCPUs (AMD EPYC, Intel Xeon).", "PBEsol points of a first look at a cluster (first steps chosen on PET-OMat-S v1.0.0, corrected to them), in the DFT code, 5 runs (69 atoms): 340 to 503 s each on 8 vCPUs (AMD EPYC).", "PBEsol points that relax a cluster (first steps chosen on PET-MAD-S v1.6.0, corrected to them), in the DFT code, 2 runs (69 atoms): 474 to 543 s each on 8 vCPUs (AMD EPYC, Intel Xeon).", "PBEsol points that relax a cluster (first steps chosen on PET-OMat-S v1.0.0, corrected to them), in the DFT code (69 atoms): 204 s on 8 vCPUs (AMD EPYC).", "PBEsol points that relax a cluster, with the search for lower states (first steps chosen on PET-OMat-S v1.0.0, corrected to them), in the DFT code (69 atoms): 2,969 s on 16 vCPUs (Intel Xeon).", "PBEsol points that relax a cluster, with the search for lower states (first steps chosen on PET-MAD-S v1.6.0, corrected to them), in the DFT code (69 atoms): 2,465 s on 16 vCPUs (Intel Xeon).", "r²SCAN+rVV10 points that relax a cluster, with the search for lower states (first steps chosen on PET-MAD-S v1.6.0, corrected to them), in the DFT code (69 atoms): 782 s on 16 vCPUs (AMD EPYC).", "RPBE points that relax a cluster, with the search for lower states (first steps chosen on PET-MAD-S v1.6.0, corrected to them), in the DFT code (69 atoms): 1,405 s on 16 vCPUs (Intel Xeon).", "PBEsol single points of a cluster lifted off its slab, with the search for lower states, in the DFT code (5 atoms): 562 s on 8 vCPUs (Intel Xeon)."]}